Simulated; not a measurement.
{"material": "P4/mbm RbAlF₄(100) on P4bm Ba₂TiSi₂O₈(110)", "family": "junctions of semiconductors and insulators", "design": {"substrate": "Ba2TiSi2O8", "film": "RbAlF4", "fit": 1}, "method": "One abrupt interface between two stoichiometric slabs in vacuum, at 0 K, with the film strained to the substrate. Indices are on the axes of each space group's standard setting. Each crystal was relaxed beforehand in r²SCAN+rVV10 in VASP. The learned potential PET-MAD ranked its faces and endings, and with D3 chose the arrangement, and but for magnetic metals and some other magnets set the film's thinning and inner displacements and each slab's far face, which DFT holds as they are. r²SCAN+rVV10 in our DFT code (PAW, 480 eV, dipole correction) relaxed up to 6 Å on each side of the interface, and the same atoms of each slab alone, for up to three pairs of endings. The values are those of the pair with the highest work of separation less the cost of its two cuts, which is the potential's less what the bare slabs gain in DFT. Band edges are those of the unstrained bulk crystals in HSE06, plus any spin–orbit shift from r²SCAN in VASP, lined up by the atoms' potentials in each slab's middle, and followed to the interface along any field there.", "check_against_measurements": {"summary": "The valence offsets were compared with published measurements on 103 pairs, whatever face was measured, and the conduction offsets on 40, many of them derived from measured gaps. They were 0.91 and 0.93 eV off (root mean square). Half of the valence offsets were within 0.38 eV, but 19 missed by over 1 eV, and the worst by 3.9 eV. Sorted afterwards, those with a face that is said to be made neutral by a partly filled plane, or with a warning of a field, did no better than predicting no change, and those with a gap of over 6 eV were about 1.2 eV off. The work and the dipole are unchecked. About a fifth of the library was added after this comparison: most of its magnets, ordered alloys and semimetals, every crystal of over 24 atoms, and those with Pr, Nd or a noble gas.", "properties": {"valence offset": {"bar": "missed, with a mean error in a change of 0.92 eV, against a bar of 0.35 and 1.76 for predicting no change", "least_change_taken_as_resolved": "0.95 eV"}, "conduction offset": {"bar": "missed, with a mean error in a change of 0.70 eV, against a bar of 0.35 and 1.42 for predicting no change", "least_change_taken_as_resolved": "0.95 eV"}}}, "warnings": ["Only those faces of Ba₂TiSi₂O₈ that have small cells were tried, so it may have one of lower energy.", "Nothing tests how far the two crystals would react in time, or whether this interface could be grown. Other faces, endings or oxygen contents can give very different values."], "caution": "Some of these results are doubtful; see the notes after them.", "substrate": {"formula": "Ba2TiSi2O8", "space_group": "P4bm", "lattice_lengths_A": [8.534, 8.534, 5.156], "face": "(110)", "cells_in_the_ending": 1, "outer_planes_before_relaxing": "TiO, BaO₂ at 0.8 Å, SiO₃ at 1.6 Å (the cut goes through a plane of Ti₂O₂, and leaves it partly filled, with TiO)", "on_the_relaxed_bare_face": "each element's outermost atom lies at a depth of 0.0 Å for O, 0.9 Å for Ti, 1.3 Å for Ba and 1.8 Å for Si", "hse06_gap_eV": 5.86, "r2scan_rvv10_gap_without_spin_orbit_coupling_eV": 4.41, "spin_orbit_coupling_included": true, "bare_ionisation_energy_eV": 8.34, "bare_electron_affinity_eV": 2.48}, "film": {"formula": "RbAlF4", "space_group": "P4/mbm", "lattice_lengths_A": [5.074, 5.074, 6.233], "face": "(100)", "cells_in_the_ending": 1, "outer_planes_before_relaxing": "F, RbAlF₂ at 1.5 Å, F at 2.5 Å", "on_the_relaxed_bare_face": "each element's outermost atom lies at a depth of 0.0 Å for F, 0.6 Å for Rb and 1.1 Å for Al", "note": "The lattice lengths are the unstrained crystal's, and the bare levels the strained film's.", "hse06_gap_eV": 9.66, "r2scan_rvv10_gap_without_spin_orbit_coupling_eV": 8.23, "spin_orbit_coupling_included": true, "bare_ionisation_energy_eV": 9.99, "bare_electron_affinity_eV": 0.33}, "fit": "2 cells of RbAlF₄(100) on 1 of Ba₂TiSi₂O₈(110), with [010] along [001], in 62.2 Å² and 174 atoms; the film is strained by +1.6% and −3.2% in the plane and +0.4% along its normal", "values": {"valence_offset_eV": -2.49, "conduction_offset_eV": 1.31, "work_of_separation_J_per_m2": 0.77, "shortest_distance_across_A": 1.81, "interface_dipole_eV": -0.84, "alignment": "straddling (type I), with the lower conduction edge in Ba₂TiSi₂O₈ and the higher valence edge in Ba₂TiSi₂O₈"}, "standard_errors": {}, "definitions": {"valence_offset_eV": "The film's valence edge less the substrate's.", "conduction_offset_eV": "The film's conduction edge less the substrate's.", "work_of_separation_J_per_m2": "The energy to part the interface into two relaxed slabs, with the film still strained.", "shortest_distance_across_A": "The shortest distance between an atom of the substrate and one of the film.", "interface_dipole_eV": "How far joining raises the film's levels against the substrate's, from where a common vacuum level puts them."}, "search": ["the learned potential PET-MAD, with D3's dispersion, relaxed 32 placings of 2 pairs of endings, and has a work of separation of 0.80 J/m² for this one", "Ba₂TiSi₂O₈ ends, before relaxing and in one cell of its face, in TiO, BaO₂ at 0.8 Å, SiO₃ at 1.6 Å (the cut goes through a plane of Ti₂O₂, and leaves it partly filled, with TiO)", "RbAlF₄ ends, before relaxing and in one cell of its face, in F, RbAlF₂ at 1.5 Å, F at 2.5 Å"], "other_endings": ["in the same DFT with RbAlF₄ ending in F, RbAlF₂ at 1.0 Å, F at 2.0 Å, F at 2.5 Å, which ranks 0.11 J/m² behind: valence offset −2.81 eV, conduction offset +0.98 eV, dipole −1.33 eV and work of separation 0.61 J/m², with a bare ionisation energy of 9.82 eV for RbAlF₄ and Al–O nearest across (its joined cell's furthest atom, of F, moved 0.97 Å; less sure, for states deep in a bare slab's gap and a rearranged bare slab)"], "bonding": "shortest distance across 1.81 Å (Al–O, the film's atom first); contacts within 1.17 times their covalent radii and 0.7 Å of both atoms' shortest: Al–O 1.6 per nm² at 1.81 Å, F–Ti 3.2 per nm² at 2.03–2.17 Å, F–Ba 3.2 per nm² at 2.55–2.87 Å, Rb–O 4.8 per nm² at 2.66–3.06 Å", "structure": {"cell_A": [[5.156, 0.0, 0.0], [0.0, 12.069, 0.0], [0.0, 0.0, 53.76]], "symbols": "Ti O O O Ba Si O O O Ba Ba Si Si O O O O O O O Si Ba O O Ti Ti O O O O Ba Si O O O Ba Ba Si Si O O O O O O O Si Ba O O Ti Ti O O O O Ba Si O O O Ba Ba Si Si O O O O O O O Si Ba O O Ti O F Rb Al F F F F Rb Al F F F F Rb Al F F F F Rb Al F F F F Rb Al F F F F Rb Al F F F F Rb Al F F F F Rb Al F F F F Rb Al F F F F Rb Al F F F F Rb Al F F F F Rb Al F F F F Rb Al F F F F Rb Al F F F F Rb Al F F F F Rb Al F F F", "substrate_atoms": 78, "positions_from_the_learned_potential_A": [[2.77, 6.1, 7.62], [1.21, 6.59, 7.21], [2.91, 4.43, 8.11], [2.87, 1.66, 8.51], [0.21, 9.16, 8.51], [2.34, 3.06, 8.96], [0.78, 3.31, 9.12], [3.31, 7.19, 9.01], [3.54, 10.73, 9.03], [0.07, 5.06, 10.8], [4.92, 1.05, 9.97], [2.59, 7.55, 10.49], [2.76, 10.57, 10.41], [3.11, 3.34, 10.45], [3.17, 9.0, 10.91], [1.01, 7.58, 10.36], [1.16, 10.65, 10.31], [3.37, 11.37, 11.68], [3.16, 6.54, 11.59], [1.03, 2.99, 12.06], [2.62, 3.03, 12.0], [0.12, 9.41, 12.54], [3.32, 1.71, 12.62], [3.3, 4.27, 12.82], [2.76, 0.0, 13.45], [2.76, 6.03, 13.45], [1.06, 0.0, 13.45], [1.06, 6.03, 13.45], [3.33, 10.35, 14.23], [3.33, 7.75, 14.23], [5.14, 3.02, 14.37], [2.64, 9.05, 14.92], [1.05, 9.05, 14.95], [3.33, 0.78, 15.16], [3.33, 5.25, 15.16], [5.14, 11.14, 16.46], [5.14, 6.96, 16.46], [2.64, 1.47, 16.46], [2.64, 4.56, 16.46], [3.25, 9.05, 16.46], [3.25, 3.02, 16.46], [1.05, 1.5, 16.46], [1.05, 4.54, 16.46], [3.33, 5.25, 17.77], [3.33, 0.78, 17.77], [1.05, 9.05, 17.98], [2.64, 9.05, 18.01], [5.14, 3.02, 18.55], [3.33, 7.75, 18.7], [3.33, 10.35, 18.7], [2.76, 6.03, 19.48], [2.76, 0.0, 19.48], [1.06, 6.03, 19.48], [1.06, 0.0, 19.48], [3.38, 4.34, 20.35], [3.3, 1.76, 20.21], [0.04, 9.09, 20.39], [2.67, 3.03, 21.02], [1.09, 3.12, 20.94], [3.32, 6.78, 21.25], [3.27, 11.36, 21.16], [5.1, 5.05, 22.48], [0.04, 0.88, 22.16], [2.61, 7.62, 22.43], [2.72, 10.69, 22.55], [3.24, 2.84, 22.59], [3.25, 9.12, 22.28], [1.02, 7.58, 22.4], [1.13, 10.62, 22.59], [3.53, 11.29, 23.77], [3.23, 7.21, 23.92], [0.93, 2.5, 23.82], [2.37, 3.08, 24.04], [5.06, 9.19, 24.43], [3.19, 2.72, 25.38], [2.34, 4.75, 23.98], [2.35, 6.13, 25.17], [0.75, 6.63, 25.23], [4.03, 2.71, 46.55], [2.96, 11.78, 45.74], [5.13, 2.73, 45.21], [0.52, 1.11, 45.45], [0.52, 10.36, 45.49], [3.76, 2.75, 44.09], [1.1, 2.74, 43.7], [0.12, 11.78, 42.74], [2.62, 2.73, 42.63], [2.65, 10.5, 42.67], [2.65, 0.99, 42.7], [4.13, 2.72, 41.58], [1.56, 2.72, 41.14], [2.63, 11.77, 40.08], [0.05, 2.72, 40.08], [0.05, 0.98, 40.08], [0.05, 10.49, 40.08], [3.69, 2.72, 39.04], [1.11, 2.72, 38.58], [0.05, 11.77, 37.54], [2.63, 2.72, 37.54], [2.63, 10.5, 37.53], [2.63, 0.98, 37.54], [4.15, 2.72, 36.49], [1.57, 2.72, 36.03], [2.63, 11.77, 34.99], [0.05, 2.72, 34.99], [0.05, 0.98, 34.99], [0.05, 10.49, 34.99], [3.69, 2.72, 33.94], [1.11, 2.72, 33.48], [0.05, 11.77, 32.44], [2.63, 2.72, 32.44], [2.63, 10.5, 32.44], [2.63, 0.98, 32.44], [3.94, 2.63, 31.12], [1.37, 2.67, 31.04], [2.64, 12.07, 29.75], [0.07, 2.86, 29.74], [0.05, 1.18, 29.4], [0.06, 10.54, 29.9], [3.94, 3.11, 28.24], [1.51, 3.32, 28.68], [4.99, 0.73, 26.07], [2.46, 2.93, 27.02], [4.03, 10.12, 26.92], [2.37, 1.22, 27.37], [0.87, 3.28, 26.4], [4.03, 8.74, 46.55], [2.96, 5.75, 45.74], [5.13, 8.76, 45.21], [0.52, 7.15, 45.45], [0.52, 4.33, 45.49], [3.76, 8.79, 44.09], [1.1, 8.77, 43.7], [0.12, 5.74, 42.74], [2.62, 8.76, 42.63], [2.65, 4.47, 42.67], [2.65, 7.02, 42.7], [4.13, 8.76, 41.58], [1.56, 8.75, 41.14], [2.63, 5.74, 40.08], [0.05, 8.76, 40.08], [0.05, 7.02, 40.08], [0.05, 4.46, 40.08], [3.69, 8.75, 39.04], [1.11, 8.75, 38.58], [0.05, 5.74, 37.54], [2.63, 8.76, 37.54], [2.63, 4.46, 37.53], [2.63, 7.02, 37.54], [4.15, 8.75, 36.49], [1.57, 8.75, 36.03], [2.63, 5.74, 34.99], [0.05, 8.76, 34.99], [0.05, 7.02, 34.99], [0.05, 4.46, 34.99], [3.69, 8.75, 33.94], [1.11, 8.75, 33.48], [0.05, 5.74, 32.44], [2.63, 8.76, 32.44], [2.63, 4.46, 32.44], [2.63, 7.02, 32.44], [4.17, 8.74, 31.4], [1.6, 8.77, 30.93], [2.59, 5.77, 29.95], [0.09, 8.82, 29.91], [0.12, 7.08, 29.82], [5.04, 4.56, 30.07], [3.69, 8.71, 28.88], [1.28, 8.83, 28.4], [5.15, 5.55, 27.55], [2.75, 9.07, 27.38], [2.67, 4.97, 26.8], [3.1, 7.49, 26.69], [1.74, 9.69, 26.13]], "relaxed_positions_A": [[2.77, 6.1, 7.62], [1.21, 6.59, 7.21], [2.91, 4.43, 8.11], [2.87, 1.66, 8.51], [0.21, 9.16, 8.51], [2.34, 3.06, 8.96], [0.78, 3.31, 9.12], [3.31, 7.19, 9.01], [3.54, 10.73, 9.03], [0.07, 5.06, 10.8], [4.92, 1.05, 9.97], [2.59, 7.55, 10.49], [2.76, 10.57, 10.41], [3.11, 3.34, 10.45], [3.17, 9.0, 10.91], [1.01, 7.58, 10.36], [1.16, 10.65, 10.31], [3.37, 11.37, 11.68], [3.16, 6.54, 11.59], [1.03, 2.99, 12.06], [2.62, 3.03, 12.0], [0.12, 9.41, 12.54], [3.32, 1.71, 12.62], [3.3, 4.27, 12.82], [2.76, 0.0, 13.45], [2.76, 6.03, 13.45], [1.06, 0.0, 13.45], [1.06, 6.03, 13.45], [3.33, 10.35, 14.23], [3.33, 7.75, 14.23], [5.14, 3.02, 14.37], [2.64, 9.05, 14.92], [1.05, 9.05, 14.95], [3.33, 0.78, 15.16], [3.33, 5.25, 15.16], [5.14, 11.14, 16.46], [5.14, 6.96, 16.46], [2.64, 1.47, 16.46], [2.64, 4.56, 16.46], [3.25, 9.05, 16.46], [3.25, 3.02, 16.46], [1.05, 1.5, 16.46], [1.05, 4.54, 16.46], [3.33, 5.25, 17.77], [3.33, 0.78, 17.77], [1.05, 9.05, 17.98], [2.64, 9.05, 18.01], [5.14, 3.02, 18.55], [3.33, 7.75, 18.7], [3.33, 10.35, 18.7], [2.76, 6.03, 19.48], [2.76, 0.0, 19.48], [1.06, 6.03, 19.48], [1.06, 0.0, 19.48], [3.38, 4.34, 20.35], [3.3, 1.76, 20.22], [0.02, 9.11, 20.39], [2.68, 3.03, 21.02], [1.09, 3.13, 20.96], [3.31, 6.79, 21.25], [3.27, 11.34, 21.16], [5.1, 5.08, 22.45], [0.04, 0.87, 22.13], [2.6, 7.62, 22.44], [2.72, 10.69, 22.56], [3.26, 2.87, 22.6], [3.25, 9.12, 22.32], [1.02, 7.59, 22.41], [1.12, 10.61, 22.6], [3.54, 11.3, 23.77], [3.23, 7.17, 23.91], [0.98, 2.38, 23.85], [2.38, 3.06, 24.05], [5.05, 9.19, 24.43], [3.23, 2.76, 25.39], [2.25, 4.73, 23.99], [2.35, 6.12, 25.17], [0.76, 6.66, 25.25], [4.03, 2.73, 46.51], [2.96, 11.8, 45.7], [5.13, 2.74, 45.17], [0.52, 1.13, 45.41], [0.52, 10.38, 45.45], [3.76, 2.77, 44.05], [1.11, 2.76, 43.66], [0.12, 11.8, 42.7], [2.62, 2.75, 42.59], [2.65, 10.52, 42.63], [2.65, 1.01, 42.66], [4.13, 2.74, 41.54], [1.57, 2.73, 41.1], [2.63, 11.79, 40.04], [0.05, 2.74, 40.04], [0.05, 1.0, 40.04], [0.05, 10.51, 40.04], [3.69, 2.74, 39.0], [1.11, 2.74, 38.54], [0.05, 11.79, 37.49], [2.63, 2.74, 37.49], [2.63, 10.51, 37.49], [2.63, 1.0, 37.5], [4.15, 2.73, 36.45], [1.57, 2.73, 35.99], [2.63, 11.79, 34.95], [0.05, 2.74, 34.95], [0.05, 1.0, 34.95], [0.05, 10.51, 34.95], [3.69, 2.74, 33.9], [1.11, 2.74, 33.44], [0.05, 11.79, 32.4], [2.63, 2.74, 32.4], [2.63, 10.51, 32.4], [2.63, 1.0, 32.4], [3.96, 2.65, 31.11], [1.38, 2.69, 31.02], [2.65, 12.04, 29.69], [0.07, 2.87, 29.71], [0.06, 1.18, 29.41], [0.05, 10.54, 29.87], [3.95, 3.12, 28.26], [1.51, 3.33, 28.67], [4.99, 0.72, 26.02], [2.45, 2.95, 27.01], [4.02, 10.12, 26.95], [2.37, 1.24, 27.36], [0.86, 3.28, 26.39], [4.03, 8.76, 46.51], [2.96, 5.76, 45.7], [5.13, 8.78, 45.17], [0.52, 7.17, 45.41], [0.52, 4.35, 45.45], [3.76, 8.8, 44.05], [1.11, 8.79, 43.66], [0.12, 5.76, 42.7], [2.62, 8.78, 42.59], [2.65, 4.49, 42.63], [2.65, 7.04, 42.66], [4.13, 8.77, 41.54], [1.57, 8.77, 41.1], [2.63, 5.75, 40.04], [0.05, 8.77, 40.04], [0.05, 7.03, 40.04], [0.05, 4.48, 40.04], [3.69, 8.77, 39.0], [1.11, 8.77, 38.54], [0.05, 5.75, 37.49], [2.63, 8.77, 37.49], [2.63, 4.48, 37.49], [2.63, 7.03, 37.5], [4.15, 8.77, 36.45], [1.57, 8.77, 35.99], [2.63, 5.75, 34.95], [0.05, 8.77, 34.95], [0.05, 7.03, 34.95], [0.05, 4.48, 34.95], [3.69, 8.77, 33.9], [1.11, 8.77, 33.44], [0.05, 5.75, 32.4], [2.63, 8.77, 32.4], [2.63, 4.48, 32.4], [2.63, 7.03, 32.4], [4.18, 8.76, 31.38], [1.6, 8.79, 30.9], [2.59, 5.76, 29.9], [0.09, 8.82, 29.88], [0.13, 7.08, 29.83], [5.06, 4.57, 30.05], [3.69, 8.68, 28.88], [1.28, 8.82, 28.38], [5.14, 5.56, 27.54], [2.75, 9.05, 27.37], [2.66, 4.96, 26.82], [3.12, 7.48, 26.68], [1.77, 9.65, 26.11]], "largest_force_eV_per_A": 0.071}, "notes_on_the_results": {"warnings": ["Alone, the slab of Ba₂TiSi₂O₈ has states deep in its gap, as a face that isn't fully reconstructed does. Its bare levels, the dipole and the work may therefore be far from a real surface's, and so may the line-up where the crystals hardly bond.", "The joined cell has rearranged, moving an atom of O in Ba₂TiSi₂O₈ by 1.4 Å and an atom of Rb in RbAlF₄ by 1.6 Å, and another search could end elsewhere.", "Alone, the slab of Ba₂TiSi₂O₈ has rearranged, moving an atom of O by 1.7 Å. Its bare levels are that slab's, and the work is measured against it."]}, "run_times": ["structure search with the learned potential PET-MAD and D3 (174 atoms): 634 s on 16 vCPUs (AMD EPYC).", "r²SCAN+rVV10 potentials and edges of a bulk crystal in our DFT code, 2 runs (12 to 26 atoms): 7 to 10 s each on 16 vCPUs (AMD EPYC).", "HSE06 band edges of a bulk crystal in our DFT code (26 atoms): 10 s on 60 vCPUs (AMD EPYC).", "HSE06 band edges of a bulk crystal in our DFT code (12 atoms): 9 s on 16 vCPUs (AMD EPYC).", "r²SCAN+rVV10 relaxation of a slab in our DFT code, 5 runs (78 to 174 atoms): 109 to 1,159 s each on 16 vCPUs (Intel Xeon).", "r²SCAN+rVV10 single point of a slab in our DFT code, 5 runs (78 to 174 atoms): 42 to 163 s each on 16 vCPUs (AMD EPYC, Intel Xeon)."]}